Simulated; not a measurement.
{"formula": "Sr6ScRu2O12", "space_group": "C2/m", "property": "a calculation that gave no result", "of": {"calculation": "a sum over the Fermi surface"}, "method": {"name": "a sum over the Fermi surface, for the crystal as relaxed in r²SCAN", "program": "dft"}, "notes": ["The remaining notes are on the crystal's structure and ground state.", "Without a U, r²SCAN can turn an insulating oxide or halide with moments into a metal.", "r²SCAN can give a metal moments that are too large, or that the real one lacks, and can choose the wrong order."], "caution": "The crystal's structure or ground state is in some doubt; see the notes after the results.", "structure": {"cell": {"a": 16.791, "b": 5.599, "c": 6.883, "beta": 113.98}, "sites": [["Sr", "4i", 0.118, 0, 0.7122], ["Sr", "4i", 0.2124, 0, 0.2888], ["Sr", "4i", 0.4508, 0, 0.7108], ["Sc", "2a", 0, 0, 0], ["Ru", "4i", 0.3328, 0, 0.0015], ["O", "4e", 0.25, 0.25, 0], ["O", "4i", 0.0587, 0, 0.3334], ["O", "4i", 0.2805, 0, 0.6835], ["O", "4i", 0.3839, 0, 0.3171], ["O", "8j", 0.0855, 0.2583, -0.0025]], "relaxed_in": "r²SCAN", "starting_structure": "a guess, made by putting other elements into another crystal's structure, and relaxing or resizing it with learned potentials"}, "ground_state": {"method": "r²SCAN", "program": "dft", "energy_above_hull_meV_per_atom": 0, "magnetic_order": "ferromagnetic", "kind_of_order_is_decided_in_this_method": false}, "notes_on_the_results": {"notes": ["The sums over the Fermi surface didn't settle. Its pockets are too small for the densest k-meshes that were used.", "The remaining notes are on the crystal's structure and ground state.", "The magnetic order is undecided, since the lowest states are too close to rank with confidence.", "The ground state leaves out spin–orbit coupling, which is strong on Ru, and can change or remove the moments, and with them the order and any gap."]}, "run_times": {"this_calculation": ["r²SCAN single point with band energies, 39 runs (21 atoms, 480 k-points, spin-polarised): from 56 s (bands at 216 k-points) to 2.3 min (bands at 526 k-points) on 16 vCPUs (AMD EPYC), summing to 67 min.", "BoltzTraP2, band interpolation and Boltzmann transport, 4 runs (21 atoms, 4 bands): from 3 s (70 irreducible k-points) to 9 s (1,566 irreducible k-points) on 4 vCPUs (AMD EPYC), summing to 19 s.", "BoltzTraP2, band interpolation and Boltzmann transport, 2 runs (21 atoms, 4 bands): 56 s (4,734 irreducible k-points) and 9.9 min (13,394 irreducible k-points) on 32 vCPUs (AMD EPYC).", "Together these used 24 vCPU-hours."]}}